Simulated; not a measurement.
{"formula": "Hf4VBi2", "space_group": "I4/mcm", "property": "plasma frequency and Fermi velocity", "method": {"name": "r²SCAN", "program": "The DFT code and BoltzTraP2 26.3.1", "known_error": "In our tests on 28 metals, its plasma frequencies missed the measured ones by 13% in the median and were mostly too high, most of all in the magnets Fe and FeSn, at 1.7 and 2.6 times the measured."}, "notes": ["BoltzTraP2 interpolated the bands from 78 irreducible k-points. The sums over the Fermi surface are at 300 K, without spin–orbit coupling. The plasma frequency is Drude's, unscreened. All electrons are taken to have one mean free path λ, which isn't calculated. Correlations that make electrons heavier are left out."], "structure": {"cell": {"a": 11.05, "c": 5.454}, "sites": [["Hf", "16k", 0.0813, 0.1954, 0], ["V", "4a", 0, 0, 0.25], ["Bi", "8h", 0.1401, 0.6401, 0]], "relaxed_in": "r²SCAN", "starting_structure": "a guess, made by putting other elements into another crystal's structure, and relaxing or resizing it with learned potentials"}, "values": {"plasma_frequency_eV": 2.13, "rms_fermi_velocity_1e5_m_per_s": 2.26, "resistivity_times_mean_free_path_1e-16_ohm_m2": 28.8, "lowest_plasma_frequency_eV": 1.38, "highest_plasma_frequency_eV": 3.13, "resistivity_times_mean_free_path_along_best_axis_1e-16_ohm_m2": 12.8, "resistivity_times_mean_free_path_along_worst_axis_1e-16_ohm_m2": 76.6}, "ground_state": {"method": "r²SCAN", "program": "dft", "energy_above_hull_meV_per_atom": 0, "magnetic_order": "none"}, "notes_on_the_results": {"notes": ["The plasma frequency is 1.38 eV in the ab plane and 3.13 along c, with a root mean square of 2.13. On their own k-mesh, these sums have 0.81 states per eV and atom at the Fermi level.", "The resistivity times λ is 76.6 × 10⁻¹⁶ Ω m² in the ab plane and 12.8 along c, with a harmonic mean of 28.8."]}, "run_times": {"this_property": ["r²SCAN single point with band energies, 3 runs (14 atoms, 160 k-points): from 23 s (bands at 42 k-points) to 2.4 min (bands at 320 k-points) on 16 vCPUs (Intel Xeon), summing to 3.3 min.", "BoltzTraP2, band interpolation and Boltzmann transport, 2 runs (14 atoms, 9 bands): 3 s (42 irreducible k-points) and 6 s (78 irreducible k-points) on 4 vCPUs (Intel Xeon).", "Together these used 53 vCPU-minutes."]}}